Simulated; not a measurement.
{"series": "Two layers of SnS₂, antiparallel", "what_changes": "the vertical field", "about": "These values are gathered from the members' own records, and the series may have further members that aren't given here. A pair of members is compared in the methods that have both. The methods disagree on it if two put it in opposite orders, each by more than any stated margin, and it's otherwise too close to tell if one is within that margin. Signs are counted likewise. A percentage is null where the mean size is within the margin. Agreement between methods doesn't show that they're right.", "quantities": [{"quantity": "the gap in the first hollow (AbC AcB), in eV", "methods_and_checks": ["Plane-wave PAW DFT in VASP, for free-standing layers with static nuclei, each in its method's own structure. Any values in HSE06 or the RPA are instead single points on the r²SCAN+rVV10 structures. Each layer's type of structure is assumed, and it may never have been made in that form. A stacking's letters are its planes' sites from the bottom, with capitals for the anions and a space between layers. A step is the electrostatic potential in the vacuum above less that below. The response to a field wasn't checked against measurements. The atoms are held."], "members": [{"member": "−2 V/nm", "r²SCAN+rVV10": 1.665, "LDA": 1.219, "HSE06": 2.163}, {"member": "−1 V/nm", "r²SCAN+rVV10": 1.766, "LDA": 1.27}, {"member": "−0.4 V/nm", "r²SCAN+rVV10": 1.812, "LDA": 1.293}, {"member": "0 V/nm", "r²SCAN+rVV10": 1.828, "LDA": 1.303, "HSE06": 2.334}, {"member": "+0.4 V/nm", "r²SCAN+rVV10": 1.826, "LDA": 1.309}, {"member": "+1 V/nm", "r²SCAN+rVV10": 1.796, "LDA": 1.309}, {"member": "+2 V/nm", "r²SCAN+rVV10": 1.708, "LDA": 1.288, "HSE06": 2.197}], "agreement": {"margin": 0.003, "all methods": {"on_each_member's_sign": {"agree": 7, "disagree": 0}, "on_each_pair's_order": {"agree": 16, "disagree": 3}}, "LDA against r²SCAN+rVV10": {"on_each_member's_sign": {"agree": 7, "disagree": 0}, "on_each_pair's_order": {"agree": 16, "disagree": 3}, "mean_difference": -0.487, "mean_absolute_difference_as_percent_of_the_mean_size": 27.5, "mean_absolute_difference_in_changes_between_members_as_percent_of_their_mean_size": 63.7}, "HSE06 against r²SCAN+rVV10": {"on_each_member's_sign": {"agree": 3, "disagree": 0}, "on_each_pair's_order": {"agree": 3, "disagree": 0}, "mean_difference": 0.498, "mean_absolute_difference_as_percent_of_the_mean_size": 28.7, "mean_absolute_difference_in_changes_between_members_as_percent_of_their_mean_size": 10.4}}}, {"quantity": "the energy of the bridge over the first hollow (AbC AcB), in meV per cell"}]}